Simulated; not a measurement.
{"formula": "NiGaCr4S8", "space_group": "F-43m", "property": "surface energy and band edges", "of": {"face": "(2 1 0)", "terminations": ["S (out of CrS2), with CrS (out of CrS2) at 0.19 Å, Ni at 0.68 Å, S (out of CrS2) at 1.17 Å, CrS (out of CrS2) at 1.28 Å and Ga at 1.78 Å beneath it as cut", "S (out of CrS2), with CrS (out of CrS2) at 0.19 Å, S (out of CrS2) at 1.17 Å, CrS (out of CrS2) at 1.28 Å and Ga at 1.78 Å beneath it as cut"]}, "method": {"name": "r²SCAN on a slab", "program": "dft"}, "notes": ["The cut isn't flat, but goes round some atoms.", "The cut breaks 11.0 Cr–S (2.43 to 2.46 Å) and 3.7 Ni–S (2.23 Å) bonds per nm², for the two new faces together.", "The slab's two sides differ, so its energy and stress are their means, and any pair of numbers is in the order of the terminations.", "The slab is bare and stoichiometric. A learned potential (PET-OMat) chose its cut.", "The remaining notes are on the crystal's structure and ground state.", "r²SCAN's large moments can open a gap in a chalcogenide or pnictide of Fe, Co or Ni that is really a metal, as FeSe is, though a real gap may also be over twice as wide.", "r²SCAN can choose the wrong magnetic order, or give one to a crystal that really has none."], "caution": "Some of these results are doubtful; see the notes after them.", "values": {"mean_surface_energy_J_per_m2": null, "ionisation_energy_eV": null, "electron_affinity_eV": null}, "structure": {"cell": {"a": 9.891}, "sites": [["Ni", "4a", 0, 0, 0], ["Ga", "4c", 0.25, 0.25, 0.25], ["Cr", "16e", 0.6306, 0.6306, 0.6306], ["S", "16e", 0.384, 0.384, 0.384], ["S", "16e", 0.87, 0.87, 0.87]], "relaxed_in": "r²SCAN", "starting_structure": "a guess, made by putting other elements into another crystal's structure, and relaxing or resizing it with learned potentials", "slab": {"atoms": 140, "thickness_A": 22.2, "surface_cell": {"a": 9.99, "b": 12.0, "gamma": 65.4}}}, "ground_state": {"method": "r²SCAN", "program": "dft", "energy_above_hull_meV_per_atom": 0, "magnetic_order": "antiferromagnetic"}, "notes_on_the_results": {"notes": ["As cut, the slab has an electric field inside, from a polar cut or from charge that passes between its sides, and it wasn't relaxed. Another termination of this face needn't have one. Such a field tilts a slab's levels, and makes its energy depend on its thickness. So its figures are unreliable, and none is given as a value.", "The remaining notes are on the crystal's structure and ground state.", "In its magnetic order, a distortion strains the crystal by up to 2.0% and shifts atoms by up to 0.08 Å, which is averaged out in the structure that is given."], "on_the_method": {"known_error": "None applies, since it gives no value."}}, "run_times": {"this_property": ["The learned potential PET-OMat, first guess at the structure, which DFT may not use (28 atoms): 9 s on 4 vCPUs (Intel Xeon).", "The learned potential PET-OMat, screening and relaxations of candidate slabs, 7 runs: from 8 s (at most 96 atoms) to 4.8 min (at most 96 atoms, 5 faces) on 16 vCPUs, summing to 16 min.", "r²SCAN single point, 24 runs (spin-polarised): from 15 s (28 atoms, 4×4×4 k-mesh) to 20 min (168 atoms, 9 k-points, cell with vacuum) on 16 vCPUs, summing to 86 min.", "r²SCAN single point, 4 runs (spin-polarised, cell with vacuum): from 12 min to 34 min (both of those: 140 atoms, 30 k-points) on 32 vCPUs, summing to 1.7 h.", "r²SCAN relaxation in a fixed cell, 7 runs (spin-polarised, cell with vacuum): from 83 s (56 atoms, 24 k-points, 4 steps) to 9.6 min (84 atoms, 16 k-points, 5 steps) on 16 vCPUs, summing to 28 min.", "r²SCAN relaxation in a fixed cell (140 atoms, 16 k-points, spin-polarised, cell with vacuum, 9 steps): 11 min on 32 vCPUs (AMD EPYC).", "r²SCAN single point with band energies, 3 runs (spin-polarised): from 8 s (28 atoms, 48 k-points, bands at 1 k-point) to 8.5 min (84 atoms, 40 k-points, bands at 14 k-points, cell with vacuum) on 16 vCPUs, summing to 16 min.", "r²SCAN single point with band energies (28 atoms, 3×3×3 k-mesh, bands at 1 k-point, spin-polarised): 23 s on 4 vCPUs (Intel Xeon).", "r²SCAN single point with band energies (140 atoms, 30 k-points, bands at 14 k-points, spin-polarised, cell with vacuum): 17 min on 32 vCPUs (Intel Xeon).", "HSE06 single point with band energies (28 atoms, 3×3×3 k-mesh, bands at 5 k-points, spin-polarised): 61 s on 32 vCPUs (Intel Xeon).", "HSE06 single point, 2 runs (56 atoms, 6 k-points, spin-polarised, cell with vacuum): 5.9 to 13 min each on 16 vCPUs (AMD EPYC).", "HSE06 single point (84 atoms, 6 k-points, spin-polarised, cell with vacuum): 28 min on 32 vCPUs (Intel Xeon).", "Together these used 128 vCPU-hours.", "These runs were for 6 cuts of its faces together."]}}